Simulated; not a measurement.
{"formula": "Ba2AuSi2", "space_group": "C2/m", "property": "plasma frequency and Fermi velocity", "method": {"name": "r²SCAN", "program": "The DFT code and BoltzTraP2 26.3.1", "known_error": "In our tests on 28 metals, its plasma frequencies missed the measured ones by 13% in the median and were mostly too high, most of all in the magnets Fe and FeSn, at 1.7 and 2.6 times the measured."}, "notes": ["BoltzTraP2 interpolated the bands from 221 irreducible k-points. The sums over the Fermi surface are at 300 K, without spin–orbit coupling. The plasma frequency is Drude's, unscreened. All electrons are taken to have one mean free path λ, which isn't calculated. Correlations that make electrons heavier are left out."], "caution": "The crystal's structure or ground state is in some doubt; see the notes after the results.", "structure": {"cell": {"a": 12.239, "b": 4.572, "c": 12.615, "beta": 125.07}, "sites": [["Ba", "4i", 0.0714, 0, 0.3469], ["Ba", "4i", 0.2087, 0, 0.0952], ["Au", "4i", 0.2287, 0, 0.6807], ["Si", "4i", 0.3864, 0, 0.4144], ["Si", "4i", 0.5158, 0, 0.1034]], "relaxed_in": "r²SCAN", "starting_structure": "a guess, made by putting other elements into a known structure and scaling its cell"}, "values": {"plasma_frequency_eV": 1.71, "rms_fermi_velocity_1e5_m_per_s": 2.67, "resistivity_times_mean_free_path_1e-16_ohm_m2": 48.8, "lowest_plasma_frequency_eV": 1.09, "highest_plasma_frequency_eV": 2.15, "resistivity_times_mean_free_path_along_best_axis_1e-16_ohm_m2": 31.5, "resistivity_times_mean_free_path_along_worst_axis_1e-16_ohm_m2": 101}, "ground_state": {"method": "r²SCAN", "program": "dft", "energy_above_hull_meV_per_atom": 68, "magnetic_order": "none"}, "notes_on_the_results": {"notes": ["The plasma frequency is 2.15 eV at 17° from the normal to the ab plane, 1.72 along b and 1.09 at 17° from a, with a root mean square of 1.71. On their own k-mesh, these sums have 0.45 states per eV and atom at the Fermi level.", "The resistivity times λ is 31.5 × 10⁻¹⁶ Ω m² at 16° from the normal to the ab plane, 50.5 along b and 101 at 16° from a, with a harmonic mean of 48.8.", "The remaining notes are on the crystal's structure and ground state.", "The crystal's relaxation moved far from the starting structure."]}, "run_times": {"this_property": ["r²SCAN single point with band energies, 3 runs (10 atoms, 200 k-points): from 11 s (bands at 82 k-points) to 27 s (bands at 320 k-points) on 16 vCPUs (AMD EPYC), summing to 52 s.", "BoltzTraP2, band interpolation and Boltzmann transport, 2 runs (10 atoms, 5 bands): 2 s (82 irreducible k-points) and 2 s (221 irreducible k-points) on 4 vCPUs (AMD EPYC).", "Together these used 14 vCPU-minutes."]}}